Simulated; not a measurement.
{"series": "Thermal ALD on ScSi(010) with SiH3CH3", "what_changes": "the metal's precursor", "about": "These values are gathered from the members' own records, and the series may have further members that aren't given here. A pair of members is compared in the methods that have both. The methods disagree on it if two put it in opposite orders, each by more than any stated margin, and it's otherwise too close to tell if one is within that margin. Signs are counted likewise. A percentage is null where the mean size is within the margin. Agreement between methods doesn't show that they're right.", "quantities": [{"quantity": "the lowest temperature at which the precursor by itself goes on depositing its metal, or a carbide, nitride, oxide or phosphide of it, in K", "methods_and_checks": ["Our own mean-field simulations of thermal ALD on one face of the film, every 25 °C from 50 to 650 °C, with rate constants from plane-wave DFT: rev-vdW-DF2's structures and vibrations, and each functional's single points. Doses are 10 Pa of the precursor for 2 s and 100 Pa of each co-reactant for 10 s. optB88-vdW is close kin to rev-vdW-DF2, and RPBE has no dispersion, which can give a molecule a false barrier to landing. The model has only the film's own surface and buries free carbon only where a quantity says so, so it can miss the decomposition that ends a real window. It assumes that by-products never return, so that an uphill cycle can run, that a dose of Si or B limits itself, and that just one layer of a compound film can react in a cycle, and mixes freely. It also assumes that H and a co-reactant's own species don't crowd the precursor's, though in DFT's layers they do. Many windows rest on that, so a note gives rev-vdW-DF2's value with shared crowding where it differs. Each cycle has its own list of steps, whose choice can change a carbon-bearing precursor's growth hundreds of times, and decide whether there is any. A full layer can jam, since a step's products need their whole size in it, which can give a false lack of growth. Growth can be very sensitive to those sizes: making one residue 7% smaller cut one cycle's a hundredfold, and giving fragments that differ only in H their own sizes, in place of one, moved some onsets by over 200 K, in several functionals alike. Growth counts as the film's where it's near its composition, the precursor doesn't go on depositing with its residues, and no one foreign solid stays favoured, with over one atom a nm² of its foreign elements on the face, through all the doses (in unlimited growth, the precursor's) of the last cycle, or of most of the last ones where they swing. One usually is after some dose, so a real film may be impure. Growth doesn't count as self-limited where a longer dose of the precursor, or of a co-reactant with Al or Zn, was found to raise the deposit steeply, to several layers. All four functionals put every checked deposition from a halide, a carbonyl or RuO4 too far uphill, by about half of its enthalpy's mean size, so a lack of growth, or etching, may be false even where they agree. This model missed our pass mark against published processes (70% of each outcome right, and temperatures within 50 K, better than guessing their median and 75% in order). So did an earlier version, whose cases guided its changes. It ran at its own doses, on flat faces, and is fitted to no case, but wasn't built blind to any. Growth counted, self-limited or not, at any temperature that the paper tried, unless one foreign solid stayed favoured. The figures are rev-vdW-DF2's. Its new cases are too few for a pass. Of 6 processes that grew the metal, it grew it in 3, but all of those are just old cases with one more dose. In 6 that grew an oxide or a nitride, it grew no metal, but nothing else either. For 7 precursors, its temperatures of decomposition were a mean 219 K from the published ones (42% of the absolute temperature; +162 K with its sign), or 120 K (23%; +40 K) if their carbon can become graphite, against 85 K for guessing their median. Many of the published ones are only upper bounds, and one is disputed. On the old cases, which are no test of the changes, it grew the metal in 19 of the 24 that did (RPBE in 4, and rev-vdW-DF2 in 2 if every adsorbate crowds every other), and wrongly in 3 of the 11 that didn't. It was off by 78 K (16%; +58 K) in 18 lowest reported temperatures of growth, against 47 K for guessing, and by 267 K (50%; +255 K) in 8 of decomposition, or 126 K (24%; +37 K) with graphite, against 86 K. Temperatures outside 50 to 650 °C count as those ends, and without graphite 9 of the 15 precursors didn't decompose below 650 °C. Most of the processes that grew the metal burn the ligands of Ru, Rh or Ir, and none confirms the model's growth from a chloride, or of a silicide or an aluminide. The model also missed our pass mark on published processes for Co, Cu, Ni, Pt, W and four nitrides, with no silicide or aluminide among them. They were listed beforehand, but the model was then changed after runs on closely related cycles, and a few weren't calculated. In rev-vdW-DF2 it grew the metal in 13 of 15 that did (7 if every adsorbate crowds every other, and 4 in RPBE), though two of those were only a Cu precursor's own decomposition. The count stayed at 13 until more of nitrogen's steps were added, which made it 14, but that came after these results had been seen, so the gain is no test. It grew the metal in just 2 of 12 more that had been set aside as poorer tests. It grew a conducting nitride in 2 of 10 that did, and only from 450 °C. Of 28 that gave an oxide, another nitride or nothing, it wrongly grew the conductor in 11 (4 with that crowding), and nothing in 14. With O₂ or O₃ as the only co-reactant, all 12 processes of Co, Cu, Ni and W really gave oxides, but it gave the metal in 7. It was off by a mean 122 K (23% of the absolute temperature; +89 K with its sign) in 11 lowest reported temperatures of growth, most of all on the nitrides, against 79 K for guessing their median. In 11 temperatures of decomposition, many only bounds and none on Cu or Ni, it was off by 264 K (51%; +264 K), or 135 K (26%; +84 K) with graphite, against 66 K. Those figures count as 650 °C the 2 that didn't grow below that, and the 7 that didn't decompose (1 with graphite)."], "members": [{"member": "Sc(Me-amd)3", "note": "No temperature can be given in rev-vdW-DF2, r²SCAN+rVV10, optB88-vdW and RPBE. With shared crowding, 748 K. The precursor's carbon has no sink in the model's main runs, so any that stays shuts the face, and limits the growth by assumption. A lack of deposition by the precursor alone, or a window's upper end, is therefore no sign that it's stable. In the other limit, if its carbon can also become graphite with no barrier, which may be too easy, the precursor alone first goes on depositing at 475 °C in rev-vdW-DF2. Only bare C atoms and chains become graphite, so any other fragments can jam the face, and delay that by over 100 K."}, {"member": "Sc(Me-amd)Cp2", "note": "No temperature can be given in rev-vdW-DF2, r²SCAN+rVV10, optB88-vdW and RPBE. As the precursor lands, a ligand already lets go of much of its hold on the metal, so its binding includes that, and its first barriers aren't those of the whole molecule. Whether a search finds such a form is partly chance, and can make similar precursors' binding differ by over 2 eV. The precursor's carbon has no sink in the model's main runs, so any that stays shuts the face, and limits the growth by assumption. A lack of deposition by the precursor alone, or a window's upper end, is therefore no sign that it's stable. In the other limit, if its carbon can also become graphite with no barrier, which may be too easy, the precursor alone first goes on depositing at 450 °C in rev-vdW-DF2. Only bare C atoms and chains become graphite, so any other fragments can jam the face, and delay that by over 100 K."}, {"member": "Sc(MeCp)3", "note": "No temperature can be given in r²SCAN+rVV10 and RPBE. With shared crowding, 623 K. Any metal from the precursor by itself grows at this compound face's rates, though it would soon cover the face, so such growth may be false. As the precursor lands, a ligand already lets go of much of its hold on the metal, so its binding includes that, and its first barriers aren't those of the whole molecule. Whether a search finds such a form is partly chance, and can make similar precursors' binding differ by over 2 eV. The precursor's carbon has no sink in the model's main runs, so any that stays shuts the face, and limits the growth by assumption. A lack of deposition by the precursor alone, or a window's upper end, is therefore no sign that it's stable. In the other limit, if its carbon can also become graphite with no barrier, which may be too easy, the precursor alone first goes on depositing at 325 °C in rev-vdW-DF2. Only bare C atoms and chains become graphite, so any other fragments can jam the face, and delay that by over 100 K.", "rev-vdW-DF2": 923.0, "optB88-vdW": 748.0}, {"member": "Sc(N(CH3)2)3", "note": "With shared crowding, 673 K. Any metal from the precursor by itself grows at this compound face's rates, though it would soon cover the face, so such growth may be false. The precursor's carbon has no sink in the model's main runs, so any that stays shuts the face, and limits the growth by assumption. A lack of deposition by the precursor alone, or a window's upper end, is therefore no sign that it's stable. In the other limit, if its carbon can also become graphite with no barrier, which may be too easy, the precursor alone first goes on depositing at 425 °C in rev-vdW-DF2. Only bare C atoms and chains become graphite, so any other fragments can jam the face, and delay that by over 100 K.", "rev-vdW-DF2": 698.0, "r²SCAN+rVV10": 773.0, "optB88-vdW": 698.0, "RPBE": 698.0}, {"member": "Sc(acac)3", "note": "No temperature can be given in rev-vdW-DF2, r²SCAN+rVV10, optB88-vdW and RPBE. With shared crowding, 898 K. As the precursor lands, a ligand already lets go of much of its hold on the metal, so its binding includes that, and its first barriers aren't those of the whole molecule. Whether a search finds such a form is partly chance, and can make similar precursors' binding differ by over 2 eV. The precursor's carbon has no sink in the model's main runs, so any that stays shuts the face, and limits the growth by assumption. A lack of deposition by the precursor alone, or a window's upper end, is therefore no sign that it's stable. In the other limit, if its carbon can also become graphite with no barrier, which may be too easy, the precursor alone still stops up to 650 °C in rev-vdW-DF2. Other residues, or fragments that don't reach bare C, can still shut the face, so that is no sign of stability either."}, {"member": "ScBr3", "note": "None up to 923 K in rev-vdW-DF2, r²SCAN+rVV10, optB88-vdW and RPBE. In rev-vdW-DF2 ScBr3's dose is over 10,000 times its vapour pressure at 50 to 325 °C, so it would probably just condense there. The model doesn't let it, so any growth there may be false."}, {"member": "ScCl3", "note": "None up to 923 K in rev-vdW-DF2, r²SCAN+rVV10, optB88-vdW and RPBE. In rev-vdW-DF2 ScCl3's dose is over 10,000 times its vapour pressure at 50 to 350 °C, so it would probably just condense there. The model doesn't let it, so any growth there may be false."}, {"member": "ScCp2Cl", "note": "No temperature can be given in rev-vdW-DF2, r²SCAN+rVV10, optB88-vdW and RPBE. The precursor's carbon has no sink in the model's main runs, so any that stays shuts the face, and limits the growth by assumption. A lack of deposition by the precursor alone, or a window's upper end, is therefore no sign that it's stable. In the other limit, if its carbon can also become graphite with no barrier, which may be too easy, the precursor alone first goes on depositing at 400 °C in rev-vdW-DF2. Only bare C atoms and chains become graphite, so any other fragments can jam the face, and delay that by over 100 K."}, {"member": "ScCp3", "note": "No temperature can be given in rev-vdW-DF2, r²SCAN+rVV10, optB88-vdW and RPBE. As the precursor lands, a ligand already lets go of much of its hold on the metal, so its binding includes that, and its first barriers aren't those of the whole molecule. Whether a search finds such a form is partly chance, and can make similar precursors' binding differ by over 2 eV. The precursor's carbon has no sink in the model's main runs, so any that stays shuts the face, and limits the growth by assumption. A lack of deposition by the precursor alone, or a window's upper end, is therefore no sign that it's stable. In the other limit, if its carbon can also become graphite with no barrier, which may be too easy, the precursor alone first goes on depositing at 425 °C in rev-vdW-DF2. Only bare C atoms and chains become graphite, so any other fragments can jam the face, and delay that by over 100 K."}, {"member": "ScI3", "note": "None up to 923 K in rev-vdW-DF2, r²SCAN+rVV10, optB88-vdW and RPBE. In rev-vdW-DF2 ScI3's dose is over 10,000 times its vapour pressure at 50 to 325 °C, so it would probably just condense there. The model doesn't let it, so any growth there may be false."}], "agreement": {"margin": 25.0, "all methods but RPBE": {"on_each_member's_sign": {"agree": 2, "disagree": 0}, "on_each_pair's_order": {"agree": 1, "disagree": 0}}, "all methods": {"on_each_member's_sign": {"agree": 2, "disagree": 0}, "on_each_pair's_order": {"agree": 1, "disagree": 0}}, "optB88-vdW against rev-vdW-DF2": {"on_each_member's_sign": {"agree": 2, "disagree": 0}, "on_each_pair's_order": {"agree": 1, "disagree": 0}, "mean_difference": -87.5, "mean_absolute_difference_as_percent_of_the_mean_size": 10.8, "mean_absolute_difference_in_changes_between_members_as_percent_of_their_mean_size": 77.8}}}, {"quantity": "the lowest temperature at which one dose of the precursor by itself leaves a C atom a nm² in broken ligands, in K", "methods_and_checks": ["Our own mean-field simulations of thermal ALD on one face of the film, every 25 °C from 50 to 650 °C, with rate constants from plane-wave DFT: rev-vdW-DF2's structures and vibrations, and each functional's single points. Doses are 10 Pa of the precursor for 2 s and 100 Pa of each co-reactant for 10 s. optB88-vdW is close kin to rev-vdW-DF2, and RPBE has no dispersion, which can give a molecule a false barrier to landing. The model has only the film's own surface and buries free carbon only where a quantity says so, so it can miss the decomposition that ends a real window. It assumes that by-products never return, so that an uphill cycle can run, that a dose of Si or B limits itself, and that just one layer of a compound film can react in a cycle, and mixes freely. It also assumes that H and a co-reactant's own species don't crowd the precursor's, though in DFT's layers they do. Many windows rest on that, so a note gives rev-vdW-DF2's value with shared crowding where it differs. Each cycle has its own list of steps, whose choice can change a carbon-bearing precursor's growth hundreds of times, and decide whether there is any. A full layer can jam, since a step's products need their whole size in it, which can give a false lack of growth. Growth can be very sensitive to those sizes: making one residue 7% smaller cut one cycle's a hundredfold, and giving fragments that differ only in H their own sizes, in place of one, moved some onsets by over 200 K, in several functionals alike. Growth counts as the film's where it's near its composition, the precursor doesn't go on depositing with its residues, and no one foreign solid stays favoured, with over one atom a nm² of its foreign elements on the face, through all the doses (in unlimited growth, the precursor's) of the last cycle, or of most of the last ones where they swing. One usually is after some dose, so a real film may be impure. Growth doesn't count as self-limited where a longer dose of the precursor, or of a co-reactant with Al or Zn, was found to raise the deposit steeply, to several layers. All four functionals put every checked deposition from a halide, a carbonyl or RuO4 too far uphill, by about half of its enthalpy's mean size, so a lack of growth, or etching, may be false even where they agree. This model missed our pass mark against published processes (70% of each outcome right, and temperatures within 50 K, better than guessing their median and 75% in order). So did an earlier version, whose cases guided its changes. It ran at its own doses, on flat faces, and is fitted to no case, but wasn't built blind to any. Growth counted, self-limited or not, at any temperature that the paper tried, unless one foreign solid stayed favoured. The figures are rev-vdW-DF2's. Its new cases are too few for a pass. Of 6 processes that grew the metal, it grew it in 3, but all of those are just old cases with one more dose. In 6 that grew an oxide or a nitride, it grew no metal, but nothing else either. For 7 precursors, its temperatures of decomposition were a mean 219 K from the published ones (42% of the absolute temperature; +162 K with its sign), or 120 K (23%; +40 K) if their carbon can become graphite, against 85 K for guessing their median. Many of the published ones are only upper bounds, and one is disputed. On the old cases, which are no test of the changes, it grew the metal in 19 of the 24 that did (RPBE in 4, and rev-vdW-DF2 in 2 if every adsorbate crowds every other), and wrongly in 3 of the 11 that didn't. It was off by 78 K (16%; +58 K) in 18 lowest reported temperatures of growth, against 47 K for guessing, and by 267 K (50%; +255 K) in 8 of decomposition, or 126 K (24%; +37 K) with graphite, against 86 K. Temperatures outside 50 to 650 °C count as those ends, and without graphite 9 of the 15 precursors didn't decompose below 650 °C. Most of the processes that grew the metal burn the ligands of Ru, Rh or Ir, and none confirms the model's growth from a chloride, or of a silicide or an aluminide. The model also missed our pass mark on published processes for Co, Cu, Ni, Pt, W and four nitrides, with no silicide or aluminide among them. They were listed beforehand, but the model was then changed after runs on closely related cycles, and a few weren't calculated. In rev-vdW-DF2 it grew the metal in 13 of 15 that did (7 if every adsorbate crowds every other, and 4 in RPBE), though two of those were only a Cu precursor's own decomposition. The count stayed at 13 until more of nitrogen's steps were added, which made it 14, but that came after these results had been seen, so the gain is no test. It grew the metal in just 2 of 12 more that had been set aside as poorer tests. It grew a conducting nitride in 2 of 10 that did, and only from 450 °C. Of 28 that gave an oxide, another nitride or nothing, it wrongly grew the conductor in 11 (4 with that crowding), and nothing in 14. With O₂ or O₃ as the only co-reactant, all 12 processes of Co, Cu, Ni and W really gave oxides, but it gave the metal in 7. It was off by a mean 122 K (23% of the absolute temperature; +89 K with its sign) in 11 lowest reported temperatures of growth, most of all on the nitrides, against 79 K for guessing their median. In 11 temperatures of decomposition, many only bounds and none on Cu or Ni, it was off by 264 K (51%; +264 K), or 135 K (26%; +84 K) with graphite, against 66 K. Those figures count as 650 °C the 2 that didn't grow below that, and the 7 that didn't decompose (1 with graphite)."], "members": [{"member": "Sc(Me-amd)3", "note": "None up to 923 K in RPBE. Perhaps lower in rev-vdW-DF2, r²SCAN+rVV10 and optB88-vdW. With shared crowding, 473 K. The precursor's carbon has no sink in the model's main runs, so any that stays shuts the face, and limits the growth by assumption. A lack of deposition by the precursor alone, or a window's upper end, is therefore no sign that it's stable. In the other limit, if its carbon can also become graphite with no barrier, which may be too easy, the precursor alone first goes on depositing at 475 °C in rev-vdW-DF2. Only bare C atoms and chains become graphite, so any other fragments can jam the face, and delay that by over 100 K.", "rev-vdW-DF2": 323.0, "r²SCAN+rVV10": 323.0, "optB88-vdW": 323.0}, {"member": "Sc(Me-amd)Cp2", "note": "None up to 923 K in RPBE. With shared crowding, 548 K. As the precursor lands, a ligand already lets go of much of its hold on the metal, so its binding includes that, and its first barriers aren't those of the whole molecule. Whether a search finds such a form is partly chance, and can make similar precursors' binding differ by over 2 eV. The precursor's carbon has no sink in the model's main runs, so any that stays shuts the face, and limits the growth by assumption. A lack of deposition by the precursor alone, or a window's upper end, is therefore no sign that it's stable. In the other limit, if its carbon can also become graphite with no barrier, which may be too easy, the precursor alone first goes on depositing at 450 °C in rev-vdW-DF2. Only bare C atoms and chains become graphite, so any other fragments can jam the face, and delay that by over 100 K.", "rev-vdW-DF2": 523.0, "r²SCAN+rVV10": 548.0, "optB88-vdW": 523.0}, {"member": "Sc(MeCp)3", "note": "None up to 923 K in RPBE. Perhaps lower in rev-vdW-DF2, r²SCAN+rVV10 and optB88-vdW. With shared crowding, 373 K. Any metal from the precursor by itself grows at this compound face's rates, though it would soon cover the face, so such growth may be false. As the precursor lands, a ligand already lets go of much of its hold on the metal, so its binding includes that, and its first barriers aren't those of the whole molecule. Whether a search finds such a form is partly chance, and can make similar precursors' binding differ by over 2 eV. The precursor's carbon has no sink in the model's main runs, so any that stays shuts the face, and limits the growth by assumption. A lack of deposition by the precursor alone, or a window's upper end, is therefore no sign that it's stable. In the other limit, if its carbon can also become graphite with no barrier, which may be too easy, the precursor alone first goes on depositing at 325 °C in rev-vdW-DF2. Only bare C atoms and chains become graphite, so any other fragments can jam the face, and delay that by over 100 K.", "rev-vdW-DF2": 323.0, "r²SCAN+rVV10": 323.0, "optB88-vdW": 323.0}, {"member": "Sc(N(CH3)2)3", "note": "Perhaps lower in rev-vdW-DF2, r²SCAN+rVV10, optB88-vdW and RPBE. Any metal from the precursor by itself grows at this compound face's rates, though it would soon cover the face, so such growth may be false. The precursor's carbon has no sink in the model's main runs, so any that stays shuts the face, and limits the growth by assumption. A lack of deposition by the precursor alone, or a window's upper end, is therefore no sign that it's stable. In the other limit, if its carbon can also become graphite with no barrier, which may be too easy, the precursor alone first goes on depositing at 425 °C in rev-vdW-DF2. Only bare C atoms and chains become graphite, so any other fragments can jam the face, and delay that by over 100 K.", "rev-vdW-DF2": 323.0, "r²SCAN+rVV10": 323.0, "optB88-vdW": 323.0, "RPBE": 323.0}, {"member": "Sc(acac)3", "note": "Perhaps lower in rev-vdW-DF2, r²SCAN+rVV10, optB88-vdW and RPBE. As the precursor lands, a ligand already lets go of much of its hold on the metal, so its binding includes that, and its first barriers aren't those of the whole molecule. Whether a search finds such a form is partly chance, and can make similar precursors' binding differ by over 2 eV. The precursor's carbon has no sink in the model's main runs, so any that stays shuts the face, and limits the growth by assumption. A lack of deposition by the precursor alone, or a window's upper end, is therefore no sign that it's stable. In the other limit, if its carbon can also become graphite with no barrier, which may be too easy, the precursor alone still stops up to 650 °C in rev-vdW-DF2. Other residues, or fragments that don't reach bare C, can still shut the face, so that is no sign of stability either.", "rev-vdW-DF2": 323.0, "r²SCAN+rVV10": 323.0, "optB88-vdW": 323.0, "RPBE": 323.0}, {"member": "ScCp2Cl", "note": "Perhaps lower in rev-vdW-DF2, r²SCAN+rVV10, optB88-vdW and RPBE. The precursor's carbon has no sink in the model's main runs, so any that stays shuts the face, and limits the growth by assumption. A lack of deposition by the precursor alone, or a window's upper end, is therefore no sign that it's stable. In the other limit, if its carbon can also become graphite with no barrier, which may be too easy, the precursor alone first goes on depositing at 400 °C in rev-vdW-DF2. Only bare C atoms and chains become graphite, so any other fragments can jam the face, and delay that by over 100 K.", "rev-vdW-DF2": 323.0, "r²SCAN+rVV10": 323.0, "optB88-vdW": 323.0, "RPBE": 323.0}, {"member": "ScCp3", "note": "Perhaps lower in rev-vdW-DF2, r²SCAN+rVV10, optB88-vdW and RPBE. As the precursor lands, a ligand already lets go of much of its hold on the metal, so its binding includes that, and its first barriers aren't those of the whole molecule. Whether a search finds such a form is partly chance, and can make similar precursors' binding differ by over 2 eV. The precursor's carbon has no sink in the model's main runs, so any that stays shuts the face, and limits the growth by assumption. A lack of deposition by the precursor alone, or a window's upper end, is therefore no sign that it's stable. In the other limit, if its carbon can also become graphite with no barrier, which may be too easy, the precursor alone first goes on depositing at 425 °C in rev-vdW-DF2. Only bare C atoms and chains become graphite, so any other fragments can jam the face, and delay that by over 100 K.", "rev-vdW-DF2": 323.0, "r²SCAN+rVV10": 323.0, "optB88-vdW": 323.0, "RPBE": 323.0}], "agreement": {"margin": 25.0, "all methods but RPBE": {"on_each_member's_sign": {"agree": 7, "disagree": 0}, "on_each_pair's_order": {"agree": 6, "disagree": 0, "too_close_to_tell": 15}}, "all methods": {"on_each_member's_sign": {"agree": 7, "disagree": 0}, "on_each_pair's_order": {"agree": 6, "disagree": 0, "too_close_to_tell": 15}}, "r²SCAN+rVV10 against rev-vdW-DF2": {"on_each_member's_sign": {"agree": 7, "disagree": 0}, "on_each_pair's_order": {"agree": 6, "disagree": 0, "too_close_to_tell": 15}, "mean_difference": 3.57, "mean_absolute_difference_as_percent_of_the_mean_size": 1.0, "mean_absolute_difference_in_changes_between_members_as_percent_of_their_mean_size": 12.5}, "optB88-vdW against rev-vdW-DF2": {"on_each_member's_sign": {"agree": 7, "disagree": 0}, "on_each_pair's_order": {"agree": 6, "disagree": 0, "too_close_to_tell": 15}, "mean_difference": 0.0, "mean_absolute_difference_as_percent_of_the_mean_size": 0.0, "mean_absolute_difference_in_changes_between_members_as_percent_of_their_mean_size": 0.0}, "RPBE against rev-vdW-DF2": {"on_each_member's_sign": {"agree": 4, "disagree": 0}, "on_each_pair's_order": {"agree": 0, "disagree": 0, "too_close_to_tell": 6}, "mean_difference": 0.0, "mean_absolute_difference_as_percent_of_the_mean_size": 0.0, "mean_absolute_difference_in_changes_between_members_as_percent_of_their_mean_size": null}}}, {"quantity": "the lowest temperature at which the precursor by itself goes on depositing if its carbon can also become graphite with no barrier, in K", "methods_and_checks": ["Our own mean-field simulations of thermal ALD on one face of the film, every 25 °C from 50 to 650 °C, with rate constants from plane-wave DFT: rev-vdW-DF2's structures and vibrations, and each functional's single points. Doses are 10 Pa of the precursor for 2 s and 100 Pa of each co-reactant for 10 s. optB88-vdW is close kin to rev-vdW-DF2, and RPBE has no dispersion, which can give a molecule a false barrier to landing. The model has only the film's own surface and buries free carbon only where a quantity says so, so it can miss the decomposition that ends a real window. It assumes that by-products never return, so that an uphill cycle can run, that a dose of Si or B limits itself, and that just one layer of a compound film can react in a cycle, and mixes freely. It also assumes that H and a co-reactant's own species don't crowd the precursor's, though in DFT's layers they do. Many windows rest on that, so a note gives rev-vdW-DF2's value with shared crowding where it differs. Each cycle has its own list of steps, whose choice can change a carbon-bearing precursor's growth hundreds of times, and decide whether there is any. A full layer can jam, since a step's products need their whole size in it, which can give a false lack of growth. Growth can be very sensitive to those sizes: making one residue 7% smaller cut one cycle's a hundredfold, and giving fragments that differ only in H their own sizes, in place of one, moved some onsets by over 200 K, in several functionals alike. Growth counts as the film's where it's near its composition, the precursor doesn't go on depositing with its residues, and no one foreign solid stays favoured, with over one atom a nm² of its foreign elements on the face, through all the doses (in unlimited growth, the precursor's) of the last cycle, or of most of the last ones where they swing. One usually is after some dose, so a real film may be impure. Growth doesn't count as self-limited where a longer dose of the precursor, or of a co-reactant with Al or Zn, was found to raise the deposit steeply, to several layers. All four functionals put every checked deposition from a halide, a carbonyl or RuO4 too far uphill, by about half of its enthalpy's mean size, so a lack of growth, or etching, may be false even where they agree. This model missed our pass mark against published processes (70% of each outcome right, and temperatures within 50 K, better than guessing their median and 75% in order). So did an earlier version, whose cases guided its changes. It ran at its own doses, on flat faces, and is fitted to no case, but wasn't built blind to any. Growth counted, self-limited or not, at any temperature that the paper tried, unless one foreign solid stayed favoured. The figures are rev-vdW-DF2's. Its new cases are too few for a pass. Of 6 processes that grew the metal, it grew it in 3, but all of those are just old cases with one more dose. In 6 that grew an oxide or a nitride, it grew no metal, but nothing else either. For 7 precursors, its temperatures of decomposition were a mean 219 K from the published ones (42% of the absolute temperature; +162 K with its sign), or 120 K (23%; +40 K) if their carbon can become graphite, against 85 K for guessing their median. Many of the published ones are only upper bounds, and one is disputed. On the old cases, which are no test of the changes, it grew the metal in 19 of the 24 that did (RPBE in 4, and rev-vdW-DF2 in 2 if every adsorbate crowds every other), and wrongly in 3 of the 11 that didn't. It was off by 78 K (16%; +58 K) in 18 lowest reported temperatures of growth, against 47 K for guessing, and by 267 K (50%; +255 K) in 8 of decomposition, or 126 K (24%; +37 K) with graphite, against 86 K. Temperatures outside 50 to 650 °C count as those ends, and without graphite 9 of the 15 precursors didn't decompose below 650 °C. Most of the processes that grew the metal burn the ligands of Ru, Rh or Ir, and none confirms the model's growth from a chloride, or of a silicide or an aluminide. The model also missed our pass mark on published processes for Co, Cu, Ni, Pt, W and four nitrides, with no silicide or aluminide among them. They were listed beforehand, but the model was then changed after runs on closely related cycles, and a few weren't calculated. In rev-vdW-DF2 it grew the metal in 13 of 15 that did (7 if every adsorbate crowds every other, and 4 in RPBE), though two of those were only a Cu precursor's own decomposition. The count stayed at 13 until more of nitrogen's steps were added, which made it 14, but that came after these results had been seen, so the gain is no test. It grew the metal in just 2 of 12 more that had been set aside as poorer tests. It grew a conducting nitride in 2 of 10 that did, and only from 450 °C. Of 28 that gave an oxide, another nitride or nothing, it wrongly grew the conductor in 11 (4 with that crowding), and nothing in 14. With O₂ or O₃ as the only co-reactant, all 12 processes of Co, Cu, Ni and W really gave oxides, but it gave the metal in 7. It was off by a mean 122 K (23% of the absolute temperature; +89 K with its sign) in 11 lowest reported temperatures of growth, most of all on the nitrides, against 79 K for guessing their median. In 11 temperatures of decomposition, many only bounds and none on Cu or Ni, it was off by 264 K (51%; +264 K), or 135 K (26%; +84 K) with graphite, against 66 K. Those figures count as 650 °C the 2 that didn't grow below that, and the 7 that didn't decompose (1 with graphite)."], "members": [{"member": "Sc(Me-amd)3", "note": "No temperature can be given in RPBE. With shared crowding, 773 K. The precursor's carbon has no sink in the model's main runs, so any that stays shuts the face, and limits the growth by assumption. A lack of deposition by the precursor alone, or a window's upper end, is therefore no sign that it's stable. In the other limit, if its carbon can also become graphite with no barrier, which may be too easy, the precursor alone first goes on depositing at 475 °C in rev-vdW-DF2. Only bare C atoms and chains become graphite, so any other fragments can jam the face, and delay that by over 100 K.", "rev-vdW-DF2": 748.0, "r²SCAN+rVV10": 823.0, "optB88-vdW": 773.0}, {"member": "Sc(Me-amd)Cp2", "note": "No temperature can be given in RPBE. As the precursor lands, a ligand already lets go of much of its hold on the metal, so its binding includes that, and its first barriers aren't those of the whole molecule. Whether a search finds such a form is partly chance, and can make similar precursors' binding differ by over 2 eV. The precursor's carbon has no sink in the model's main runs, so any that stays shuts the face, and limits the growth by assumption. A lack of deposition by the precursor alone, or a window's upper end, is therefore no sign that it's stable. In the other limit, if its carbon can also become graphite with no barrier, which may be too easy, the precursor alone first goes on depositing at 450 °C in rev-vdW-DF2. Only bare C atoms and chains become graphite, so any other fragments can jam the face, and delay that by over 100 K.", "rev-vdW-DF2": 723.0, "r²SCAN+rVV10": 798.0, "optB88-vdW": 773.0}, {"member": "Sc(MeCp)3", "note": "No temperature can be given in RPBE. With shared crowding, 623 K. Any metal from the precursor by itself grows at this compound face's rates, though it would soon cover the face, so such growth may be false. As the precursor lands, a ligand already lets go of much of its hold on the metal, so its binding includes that, and its first barriers aren't those of the whole molecule. Whether a search finds such a form is partly chance, and can make similar precursors' binding differ by over 2 eV. The precursor's carbon has no sink in the model's main runs, so any that stays shuts the face, and limits the growth by assumption. A lack of deposition by the precursor alone, or a window's upper end, is therefore no sign that it's stable. In the other limit, if its carbon can also become graphite with no barrier, which may be too easy, the precursor alone first goes on depositing at 325 °C in rev-vdW-DF2. Only bare C atoms and chains become graphite, so any other fragments can jam the face, and delay that by over 100 K.", "rev-vdW-DF2": 598.0, "r²SCAN+rVV10": 623.0, "optB88-vdW": 573.0}, {"member": "Sc(N(CH3)2)3", "note": "With shared crowding, 673 K. Any metal from the precursor by itself grows at this compound face's rates, though it would soon cover the face, so such growth may be false. The precursor's carbon has no sink in the model's main runs, so any that stays shuts the face, and limits the growth by assumption. A lack of deposition by the precursor alone, or a window's upper end, is therefore no sign that it's stable. In the other limit, if its carbon can also become graphite with no barrier, which may be too easy, the precursor alone first goes on depositing at 425 °C in rev-vdW-DF2. Only bare C atoms and chains become graphite, so any other fragments can jam the face, and delay that by over 100 K.", "rev-vdW-DF2": 698.0, "r²SCAN+rVV10": 748.0, "optB88-vdW": 673.0, "RPBE": 698.0}, {"member": "Sc(acac)3", "note": "No temperature can be given in rev-vdW-DF2, r²SCAN+rVV10 and optB88-vdW. As the precursor lands, a ligand already lets go of much of its hold on the metal, so its binding includes that, and its first barriers aren't those of the whole molecule. Whether a search finds such a form is partly chance, and can make similar precursors' binding differ by over 2 eV. The precursor's carbon has no sink in the model's main runs, so any that stays shuts the face, and limits the growth by assumption. A lack of deposition by the precursor alone, or a window's upper end, is therefore no sign that it's stable. In the other limit, if its carbon can also become graphite with no barrier, which may be too easy, the precursor alone still stops up to 650 °C in rev-vdW-DF2. Other residues, or fragments that don't reach bare C, can still shut the face, so that is no sign of stability either.", "RPBE": 898.0}, {"member": "ScCp2Cl", "note": "With shared crowding, 748 K. The precursor's carbon has no sink in the model's main runs, so any that stays shuts the face, and limits the growth by assumption. A lack of deposition by the precursor alone, or a window's upper end, is therefore no sign that it's stable. In the other limit, if its carbon can also become graphite with no barrier, which may be too easy, the precursor alone first goes on depositing at 400 °C in rev-vdW-DF2. Only bare C atoms and chains become graphite, so any other fragments can jam the face, and delay that by over 100 K.", "rev-vdW-DF2": 673.0, "r²SCAN+rVV10": 748.0, "optB88-vdW": 698.0, "RPBE": 773.0}, {"member": "ScCp3", "note": "As the precursor lands, a ligand already lets go of much of its hold on the metal, so its binding includes that, and its first barriers aren't those of the whole molecule. Whether a search finds such a form is partly chance, and can make similar precursors' binding differ by over 2 eV. The precursor's carbon has no sink in the model's main runs, so any that stays shuts the face, and limits the growth by assumption. A lack of deposition by the precursor alone, or a window's upper end, is therefore no sign that it's stable. In the other limit, if its carbon can also become graphite with no barrier, which may be too easy, the precursor alone first goes on depositing at 425 °C in rev-vdW-DF2. Only bare C atoms and chains become graphite, so any other fragments can jam the face, and delay that by over 100 K.", "rev-vdW-DF2": 698.0, "r²SCAN+rVV10": 748.0, "optB88-vdW": 673.0, "RPBE": 698.0}], "agreement": {"margin": 25.0, "all methods but RPBE": {"on_each_member's_sign": {"agree": 6, "disagree": 0}, "on_each_pair's_order": {"agree": 9, "disagree": 0, "too_close_to_tell": 6}}, "all methods": {"on_each_member's_sign": {"agree": 6, "disagree": 0}, "on_each_pair's_order": {"agree": 9, "disagree": 0, "too_close_to_tell": 6}}, "r²SCAN+rVV10 against rev-vdW-DF2": {"on_each_member's_sign": {"agree": 6, "disagree": 0}, "on_each_pair's_order": {"agree": 9, "disagree": 0, "too_close_to_tell": 6}, "mean_difference": 58.3, "mean_absolute_difference_as_percent_of_the_mean_size": 8.5, "mean_absolute_difference_in_changes_between_members_as_percent_of_their_mean_size": 38.9}, "optB88-vdW against rev-vdW-DF2": {"on_each_member's_sign": {"agree": 6, "disagree": 0}, "on_each_pair's_order": {"agree": 9, "disagree": 0, "too_close_to_tell": 6}, "mean_difference": 4.17, "mean_absolute_difference_as_percent_of_the_mean_size": 4.2, "mean_absolute_difference_in_changes_between_members_as_percent_of_their_mean_size": 63.9}, "RPBE against rev-vdW-DF2": {"on_each_member's_sign": {"agree": 3, "disagree": 0}, "on_each_pair's_order": {"agree": 0, "disagree": 0, "too_close_to_tell": 3}, "mean_difference": 33.3, "mean_absolute_difference_as_percent_of_the_mean_size": 4.8, "mean_absolute_difference_in_changes_between_members_as_percent_of_their_mean_size": null}}}, {"quantity": "the width of the film's window of self-limited growth up to 400 °C, in K (25 for each temperature in it)", "methods_and_checks": ["Our own mean-field simulations of thermal ALD on one face of the film, every 25 °C from 50 to 650 °C, with rate constants from plane-wave DFT: rev-vdW-DF2's structures and vibrations, and each functional's single points. Doses are 10 Pa of the precursor for 2 s and 100 Pa of each co-reactant for 10 s. optB88-vdW is close kin to rev-vdW-DF2, and RPBE has no dispersion, which can give a molecule a false barrier to landing. The model has only the film's own surface and buries free carbon only where a quantity says so, so it can miss the decomposition that ends a real window. It assumes that by-products never return, so that an uphill cycle can run, that a dose of Si or B limits itself, and that just one layer of a compound film can react in a cycle, and mixes freely. It also assumes that H and a co-reactant's own species don't crowd the precursor's, though in DFT's layers they do. Many windows rest on that, so a note gives rev-vdW-DF2's value with shared crowding where it differs. Each cycle has its own list of steps, whose choice can change a carbon-bearing precursor's growth hundreds of times, and decide whether there is any. A full layer can jam, since a step's products need their whole size in it, which can give a false lack of growth. Growth can be very sensitive to those sizes: making one residue 7% smaller cut one cycle's a hundredfold, and giving fragments that differ only in H their own sizes, in place of one, moved some onsets by over 200 K, in several functionals alike. Growth counts as the film's where it's near its composition, the precursor doesn't go on depositing with its residues, and no one foreign solid stays favoured, with over one atom a nm² of its foreign elements on the face, through all the doses (in unlimited growth, the precursor's) of the last cycle, or of most of the last ones where they swing. One usually is after some dose, so a real film may be impure. Growth doesn't count as self-limited where a longer dose of the precursor, or of a co-reactant with Al or Zn, was found to raise the deposit steeply, to several layers. All four functionals put every checked deposition from a halide, a carbonyl or RuO4 too far uphill, by about half of its enthalpy's mean size, so a lack of growth, or etching, may be false even where they agree. This model missed our pass mark against published processes (70% of each outcome right, and temperatures within 50 K, better than guessing their median and 75% in order). So did an earlier version, whose cases guided its changes. It ran at its own doses, on flat faces, and is fitted to no case, but wasn't built blind to any. Growth counted, self-limited or not, at any temperature that the paper tried, unless one foreign solid stayed favoured. The figures are rev-vdW-DF2's. Its new cases are too few for a pass. Of 6 processes that grew the metal, it grew it in 3, but all of those are just old cases with one more dose. In 6 that grew an oxide or a nitride, it grew no metal, but nothing else either. For 7 precursors, its temperatures of decomposition were a mean 219 K from the published ones (42% of the absolute temperature; +162 K with its sign), or 120 K (23%; +40 K) if their carbon can become graphite, against 85 K for guessing their median. Many of the published ones are only upper bounds, and one is disputed. On the old cases, which are no test of the changes, it grew the metal in 19 of the 24 that did (RPBE in 4, and rev-vdW-DF2 in 2 if every adsorbate crowds every other), and wrongly in 3 of the 11 that didn't. It was off by 78 K (16%; +58 K) in 18 lowest reported temperatures of growth, against 47 K for guessing, and by 267 K (50%; +255 K) in 8 of decomposition, or 126 K (24%; +37 K) with graphite, against 86 K. Temperatures outside 50 to 650 °C count as those ends, and without graphite 9 of the 15 precursors didn't decompose below 650 °C. Most of the processes that grew the metal burn the ligands of Ru, Rh or Ir, and none confirms the model's growth from a chloride, or of a silicide or an aluminide. The model also missed our pass mark on published processes for Co, Cu, Ni, Pt, W and four nitrides, with no silicide or aluminide among them. They were listed beforehand, but the model was then changed after runs on closely related cycles, and a few weren't calculated. In rev-vdW-DF2 it grew the metal in 13 of 15 that did (7 if every adsorbate crowds every other, and 4 in RPBE), though two of those were only a Cu precursor's own decomposition. The count stayed at 13 until more of nitrogen's steps were added, which made it 14, but that came after these results had been seen, so the gain is no test. It grew the metal in just 2 of 12 more that had been set aside as poorer tests. It grew a conducting nitride in 2 of 10 that did, and only from 450 °C. Of 28 that gave an oxide, another nitride or nothing, it wrongly grew the conductor in 11 (4 with that crowding), and nothing in 14. With O₂ or O₃ as the only co-reactant, all 12 processes of Co, Cu, Ni and W really gave oxides, but it gave the metal in 7. It was off by a mean 122 K (23% of the absolute temperature; +89 K with its sign) in 11 lowest reported temperatures of growth, most of all on the nitrides, against 79 K for guessing their median. In 11 temperatures of decomposition, many only bounds and none on Cu or Ni, it was off by 264 K (51%; +264 K), or 135 K (26%; +84 K) with graphite, against 66 K. Those figures count as 650 °C the 2 that didn't grow below that, and the 7 that didn't decompose (1 with graphite)."], "members": [{"member": "Sc(Me-amd)3", "note": "The precursor's carbon has no sink in the model's main runs, so any that stays shuts the face, and limits the growth by assumption. A lack of deposition by the precursor alone, or a window's upper end, is therefore no sign that it's stable. In the other limit, if its carbon can also become graphite with no barrier, which may be too easy, the precursor alone first goes on depositing at 475 °C in rev-vdW-DF2. Only bare C atoms and chains become graphite, so any other fragments can jam the face, and delay that by over 100 K.", "rev-vdW-DF2": 0.0, "r²SCAN+rVV10": 0.0, "optB88-vdW": 0.0, "RPBE": 0.0}, {"member": "Sc(Me-amd)Cp2", "note": "As the precursor lands, a ligand already lets go of much of its hold on the metal, so its binding includes that, and its first barriers aren't those of the whole molecule. Whether a search finds such a form is partly chance, and can make similar precursors' binding differ by over 2 eV. The precursor's carbon has no sink in the model's main runs, so any that stays shuts the face, and limits the growth by assumption. A lack of deposition by the precursor alone, or a window's upper end, is therefore no sign that it's stable. In the other limit, if its carbon can also become graphite with no barrier, which may be too easy, the precursor alone first goes on depositing at 450 °C in rev-vdW-DF2. Only bare C atoms and chains become graphite, so any other fragments can jam the face, and delay that by over 100 K.", "rev-vdW-DF2": 0.0, "r²SCAN+rVV10": 0.0, "optB88-vdW": 0.0, "RPBE": 0.0}, {"member": "Sc(MeCp)3", "note": "Any metal from the precursor by itself grows at this compound face's rates, though it would soon cover the face, so such growth may be false. As the precursor lands, a ligand already lets go of much of its hold on the metal, so its binding includes that, and its first barriers aren't those of the whole molecule. Whether a search finds such a form is partly chance, and can make similar precursors' binding differ by over 2 eV. The precursor's carbon has no sink in the model's main runs, so any that stays shuts the face, and limits the growth by assumption. A lack of deposition by the precursor alone, or a window's upper end, is therefore no sign that it's stable. In the other limit, if its carbon can also become graphite with no barrier, which may be too easy, the precursor alone first goes on depositing at 325 °C in rev-vdW-DF2. Only bare C atoms and chains become graphite, so any other fragments can jam the face, and delay that by over 100 K.", "rev-vdW-DF2": 0.0, "r²SCAN+rVV10": 0.0, "optB88-vdW": 0.0, "RPBE": 0.0}, {"member": "Sc(N(CH3)2)3", "note": "Any metal from the precursor by itself grows at this compound face's rates, though it would soon cover the face, so such growth may be false. The precursor's carbon has no sink in the model's main runs, so any that stays shuts the face, and limits the growth by assumption. A lack of deposition by the precursor alone, or a window's upper end, is therefore no sign that it's stable. In the other limit, if its carbon can also become graphite with no barrier, which may be too easy, the precursor alone first goes on depositing at 425 °C in rev-vdW-DF2. Only bare C atoms and chains become graphite, so any other fragments can jam the face, and delay that by over 100 K.", "rev-vdW-DF2": 0.0, "r²SCAN+rVV10": 0.0, "optB88-vdW": 0.0, "RPBE": 0.0}, {"member": "Sc(acac)3", "note": "As the precursor lands, a ligand already lets go of much of its hold on the metal, so its binding includes that, and its first barriers aren't those of the whole molecule. Whether a search finds such a form is partly chance, and can make similar precursors' binding differ by over 2 eV. The precursor's carbon has no sink in the model's main runs, so any that stays shuts the face, and limits the growth by assumption. A lack of deposition by the precursor alone, or a window's upper end, is therefore no sign that it's stable. In the other limit, if its carbon can also become graphite with no barrier, which may be too easy, the precursor alone still stops up to 650 °C in rev-vdW-DF2. Other residues, or fragments that don't reach bare C, can still shut the face, so that is no sign of stability either.", "rev-vdW-DF2": 0.0, "r²SCAN+rVV10": 0.0, "optB88-vdW": 0.0, "RPBE": 0.0}, {"member": "ScBr3", "note": "In rev-vdW-DF2 ScBr3's dose is over 10,000 times its vapour pressure at 50 to 325 °C, so it would probably just condense there. The model doesn't let it, so any growth there may be false.", "rev-vdW-DF2": 0.0, "r²SCAN+rVV10": 0.0, "optB88-vdW": 0.0, "RPBE": 0.0}, {"member": "ScCl3", "note": "In rev-vdW-DF2 ScCl3's dose is over 10,000 times its vapour pressure at 50 to 350 °C, so it would probably just condense there. The model doesn't let it, so any growth there may be false.", "rev-vdW-DF2": 0.0, "r²SCAN+rVV10": 0.0, "optB88-vdW": 0.0, "RPBE": 0.0}, {"member": "ScCp2Cl", "note": "The precursor's carbon has no sink in the model's main runs, so any that stays shuts the face, and limits the growth by assumption. A lack of deposition by the precursor alone, or a window's upper end, is therefore no sign that it's stable. In the other limit, if its carbon can also become graphite with no barrier, which may be too easy, the precursor alone first goes on depositing at 400 °C in rev-vdW-DF2. Only bare C atoms and chains become graphite, so any other fragments can jam the face, and delay that by over 100 K.", "rev-vdW-DF2": 0.0, "r²SCAN+rVV10": 0.0, "optB88-vdW": 0.0, "RPBE": 0.0}, {"member": "ScCp3", "note": "As the precursor lands, a ligand already lets go of much of its hold on the metal, so its binding includes that, and its first barriers aren't those of the whole molecule. Whether a search finds such a form is partly chance, and can make similar precursors' binding differ by over 2 eV. The precursor's carbon has no sink in the model's main runs, so any that stays shuts the face, and limits the growth by assumption. A lack of deposition by the precursor alone, or a window's upper end, is therefore no sign that it's stable. In the other limit, if its carbon can also become graphite with no barrier, which may be too easy, the precursor alone first goes on depositing at 425 °C in rev-vdW-DF2. Only bare C atoms and chains become graphite, so any other fragments can jam the face, and delay that by over 100 K.", "rev-vdW-DF2": 0.0, "r²SCAN+rVV10": 0.0, "optB88-vdW": 0.0, "RPBE": 0.0}, {"member": "ScI3", "note": "In rev-vdW-DF2 ScI3's dose is over 10,000 times its vapour pressure at 50 to 325 °C, so it would probably just condense there. The model doesn't let it, so any growth there may be false.", "rev-vdW-DF2": 0.0, "r²SCAN+rVV10": 0.0, "optB88-vdW": 0.0, "RPBE": 0.0}], "agreement": {"margin": 25.0, "all methods but RPBE": {"on_each_member's_sign": {"agree": 0, "disagree": 0, "too_close_to_tell": 10}, "on_each_pair's_order": {"agree": 0, "disagree": 0, "too_close_to_tell": 45}}, "all methods": {"on_each_member's_sign": {"agree": 0, "disagree": 0, "too_close_to_tell": 10}, "on_each_pair's_order": {"agree": 0, "disagree": 0, "too_close_to_tell": 45}}, "r²SCAN+rVV10 against rev-vdW-DF2": {"on_each_member's_sign": {"agree": 0, "disagree": 0, "too_close_to_tell": 10}, "on_each_pair's_order": {"agree": 0, "disagree": 0, "too_close_to_tell": 45}, "mean_difference": 0.0, "mean_absolute_difference_as_percent_of_the_mean_size": null, "mean_absolute_difference_in_changes_between_members_as_percent_of_their_mean_size": null}, "optB88-vdW against rev-vdW-DF2": {"on_each_member's_sign": {"agree": 0, "disagree": 0, "too_close_to_tell": 10}, "on_each_pair's_order": {"agree": 0, "disagree": 0, "too_close_to_tell": 45}, "mean_difference": 0.0, "mean_absolute_difference_as_percent_of_the_mean_size": null, "mean_absolute_difference_in_changes_between_members_as_percent_of_their_mean_size": null}, "RPBE against rev-vdW-DF2": {"on_each_member's_sign": {"agree": 0, "disagree": 0, "too_close_to_tell": 10}, "on_each_pair's_order": {"agree": 0, "disagree": 0, "too_close_to_tell": 45}, "mean_difference": 0.0, "mean_absolute_difference_as_percent_of_the_mean_size": null, "mean_absolute_difference_in_changes_between_members_as_percent_of_their_mean_size": null}}}]}